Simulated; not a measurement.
{"formula": "Y2Ag15Zn2", "space_group": "R-3m", "property": "Bader charges", "method": {"name": "r²SCAN, with Bader's analysis of the density", "program": "our DFT code", "known_error": "In our tests on over 100 crystals, our DFT code's and VASP's mean charges of an element differed by 0.01 e in the median, and by about 0.3 e at most, in perchlorates, where our DFT code's match a calculation with all the electrons."}, "notes": ["Sites are numbered by element in the order of the structure's list, and are given only where an element's atoms differ by 0.05 e or more.", "A Bader charge is not an oxidation state: in a salt it's usually smaller, and in an alloy it also counts how the atoms share the space.", "Our own script averages the atoms' charges, and gives any maximum of the density on a bond between two like atoms of a non-metal or metalloid to those atoms.", "Electrons between the atoms, as in an electride, count as an atom's unless the density has a maximum there."], "values": {"mean_charges_e": {"Y": 1.79, "Ag": -0.25, "Zn": 0.12}, "charges_of_unlike_sites_e": {"Ag1": -0.19, "Ag2": -0.26, "Ag3": -0.28}, "mean_basin_volumes_Å3": {"Y": 18.2, "Ag": 19.4, "Zn": 17.4}}, "structure": {"cell": {"a": 9.44, "c": 14.065}, "sites": [["Y", "6c", 0, 0, 0.3451], ["Ag", "9d", 0.5, 0, 0.5], ["Ag", "18f", 0.3033, 0, 0], ["Ag", "18h", 0.1644, 0.8356, 0.4841], ["Zn", "6c", 0, 0, 0.0989]], "relaxed_in": "r²SCAN", "starting_structure": "a guess, made by putting other elements into a known structure and scaling its cell"}, "ground_state": {"method": "r²SCAN", "program": "our DFT code", "energy_above_hull_meV_per_atom": 107, "magnetic_order": "none"}, "run_times": {"this_property": ["Our DFT code, r²SCAN single point with Bader charges (19 atoms, 7×7×7 k-mesh): 38 s on 16 vCPUs (Intel Xeon)."]}}